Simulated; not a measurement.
{"material": "P-6m2 WN(0001) on Pnma BaCO₃(100)", "family": "metals on semiconductors and insulators", "design": {"substrate": "BaCO3", "film": "WN", "fit": 1}, "method": "One abrupt interface between two stoichiometric slabs in vacuum, at 0 K, with the film strained to the substrate. Indices are on the axes of each space group's standard setting. Each crystal was relaxed beforehand in r²SCAN+rVV10 in VASP. The learned potential PET-MAD ranked its faces and endings, and with D3 chose the arrangement, and but for magnetic metals and some other magnets set the film's thinning and inner displacements and each slab's far face, which DFT holds as they are. r²SCAN+rVV10 in our DFT code (PAW, 480 eV, dipole correction) relaxed up to 6 Å on each side of the interface, and the same atoms of each slab alone, for up to three pairs of endings. The values are those of the pair with the highest work of separation less the cost of its two cuts, which is the potential's less what the bare slabs gain in DFT. Band edges are those of the unstrained bulk crystals in HSE06, plus any spin–orbit shift from r²SCAN in VASP, lined up by the atoms' potentials in each slab's middle, and followed to the interface along any field there.", "check_against_measurements": {"summary": "The barriers were compared with published measurements on 249 pairs, whatever face was measured and with a pair's two barriers related by its measured gap, and were 0.45 eV off for electrons and 0.53 for holes (root mean square), with the largest misses on wide gaps. Their differences between two substrates under one metal beat predicting none, though for electrons only narrowly without the gaps of over 5 eV, but those between two metals on one substrate didn't: they were 0.44 eV off against 0.38, though 70% of those measured at 0.2 eV or more had the right sign. The works were compared with those of 62 pairs, mostly from liquid drops on ceramics or glass and then raised by 28% (the median by which the solid metals' calculated surface energies exceed their liquids' measured surface tensions), and were 0.76 J/m² too high on average, most of all on nitrides, SiC and diamond, and their differences were worse than predicting none (1.04 against 0.54 J/m²). The dipole is unchecked. Where two metals' barriers were calculated to differ by 0.65 eV or more, the measured difference was typically a third of that, so a ranking of metals is the calculation's, and may not hold in real contacts. The 25 electron barriers that were calculated at 0.6 eV or less, with 1.5 eV or more for holes, were 0.5 eV too low on average. About a fifth of the library was added after this comparison: most of its magnets, ordered alloys and semimetals, every crystal of over 24 atoms, and those with Pr, Nd or a noble gas. Eleven electron barriers with those metals, seven of them Cr's, were then 0.77 eV off, or 0.43 without Cr on BN, which was 2.2 eV too low. Three more were stopped unfinished.", "properties": {"electron barrier": {"bar": "missed, with an error in a change of substrate of 0.63 eV, against a bar of 0.40 and 1.31 for predicting no change", "least_change_taken_as_resolved": "0.65 eV"}, "hole barrier": {"bar": "missed, with an error in a change of substrate of 0.80 eV, against a bar of 0.40 and 1.71 for predicting no change", "least_change_taken_as_resolved": "0.8 eV"}}, "failed": {"a barrier's change between two metals on one substrate": "an error of 0.44 eV, against a bar of 0.40 and 0.38 for predicting no change", "work of separation": "an error in a change of 1.04 J/m², against a bar of 0.45 and 0.54 for predicting no change"}}, "known_limit": "Against measurements of liquid metals on crystals with a gap, this method's works of separation did worse than predicting no change. They are those of ideal, clean faces, and can be many times the measured ones, above all on diamond, SiC and nitrides.", "warnings": ["Nothing tests how far the two crystals would react in time, or whether this interface could be grown. Other faces, endings or oxygen contents can give very different values."], "caution": "Some of these results are doubtful; see the notes after them.", "substrate": {"formula": "BaCO3", "space_group": "Pnma", "lattice_lengths_A": [6.271, 5.323, 8.919], "face": "(100)", "cells_in_the_ending": 1, "outer_planes_before_relaxing": "CO₃, Ba₂ at 1.0 Å, CO₃ at 2.1 Å", "on_the_relaxed_bare_face": "each element's outermost atom lies at a depth of 0.0 Å for C, 0.0 Å for O and 0.9 Å for Ba", "hse06_gap_eV": 6.26, "r2scan_rvv10_gap_without_spin_orbit_coupling_eV": 4.91, "spin_orbit_coupling_included": true, "bare_ionisation_energy_eV": 6.85, "bare_electron_affinity_eV": 0.58}, "film": {"formula": "WN", "space_group": "P-6m2", "lattice_lengths_A": [2.845, 2.845, 2.888], "face": "(0001)", "cells_in_the_ending": 1, "outer_planes_before_relaxing": "W, N at 1.4 Å, W at 2.9 Å", "on_the_relaxed_bare_face": "each element's outermost atom lies at a depth of 0.0 Å for W and 1.4 Å for N", "note": "The lattice lengths are the unstrained crystal's, and the bare levels the strained film's.", "bare_work_function_eV": 5.25}, "fit": "13 cells of WN(0001) on 2 of BaCO₃(100), with [7-5-20] along [011], in 94.9 Å² and 224 atoms; the film is strained by +3.8% and +0.4% in the plane and −1.4% along its normal", "values": {"electron_barrier_eV": 2.57, "hole_barrier_eV": 3.7, "work_of_separation_J_per_m2": 1.49, "shortest_distance_across_A": 1.98, "interface_dipole_eV": 2.1}, "standard_errors": {}, "definitions": {"electron_barrier_eV": "The substrate's conduction edge less the Fermi level.", "hole_barrier_eV": "The Fermi level less the substrate's valence edge.", "work_of_separation_J_per_m2": "The energy to part the interface into two relaxed slabs, with the film still strained.", "shortest_distance_across_A": "The shortest distance between an atom of the substrate and one of the film.", "interface_dipole_eV": "How far joining raises the film's levels against the substrate's, from where a common vacuum level puts them."}, "search": ["the learned potential PET-MAD, with D3's dispersion, relaxed 32 placings of 2 pairs of endings, and has a work of separation of 1.24 J/m² for this one", "BaCO₃ ends, before relaxing and in one cell of its face, in CO₃, Ba₂ at 1.0 Å, CO₃ at 2.1 Å", "WN ends, before relaxing and in one cell of its face, in W, N at 1.4 Å, W at 2.9 Å"], "other_endings": ["in the same DFT with WN ending in N, W at 1.4 Å, N at 2.9 Å, which ranks 1.04 J/m² behind: electron barrier 5.54 eV, hole barrier 0.73 eV, dipole +0.84 eV and work of separation 0.45 J/m², with a bare work function of 6.96 eV for WN and N–C nearest across (its joined cell's furthest atom, of O, moved 0.56 Å; less sure, for a field in a slab)"], "bonding": "shortest distance across 1.98 Å (W–O, the film's atom first); contacts within 1.17 times their covalent radii and 0.7 Å of both atoms' shortest: W–O 7.4 per nm² at 1.98–2.14 Å, W–C 4.2 per nm² at 2.10–2.48 Å, W–Ba 5.3 per nm² at 3.44–4.14 Å", "structure": {"cell_A": [[5.323, 8.919, 0.0], [-5.323, 8.919, 0.0], [0.0, 0.0, 43.2]], "symbols": "O O C O Ba Ba O C O O O O C O Ba Ba O C O O C O O O Ba Ba O C O O O O C O Ba Ba O C O O O O C O Ba Ba O C O O C O O O Ba Ba O C O O O O C O Ba Ba O C O O O O C O Ba Ba O C O O C O O O Ba Ba O C O O O O C O Ba Ba O C O O O O C O Ba Ba O C O O C O O O Ba Ba O C O O N W N W N W N W N W N W N W N W N W N W N W N W N W N W N W N W N W N W N W N W N W N W N W N W N W N W N W N W N W N W N W N W N W N W N W N W N W N W N W N W N W N W N W N W N W N W N W N W N W N W N W N W", "substrate_atoms": 120, "positions_from_the_learned_potential_A": [[0.22, 1.58, 6.82], [-2.88, 10.5, 6.84], [1.33, 2.24, 6.8], [1.34, 3.52, 6.81], [1.33, 8.27, 7.77], [-1.33, 12.5, 7.67], [3.99, 8.02, 8.65], [3.99, 6.72, 8.66], [-0.22, 15.01, 8.64], [2.87, 6.09, 8.63], [0.22, 2.82, 9.85], [-2.87, 11.74, 9.86], [-3.99, 11.1, 9.85], [-3.99, 9.81, 9.9], [1.33, 5.2, 10.78], [-1.33, 9.66, 10.88], [-1.33, 14.26, 11.83], [-1.33, 15.55, 11.88], [-0.21, 16.2, 11.88], [2.87, 7.28, 11.88], [1.33, 2.28, 12.94], [0.21, 1.63, 12.94], [-2.87, 10.55, 12.94], [1.33, 3.58, 12.99], [1.33, 8.17, 13.95], [-1.33, 12.63, 14.0], [3.99, 8.04, 14.97], [3.99, 6.74, 15.01], [-0.21, 15.01, 15.02], [2.87, 6.09, 15.02], [0.21, 2.82, 16.07], [-2.87, 11.74, 16.07], [-3.99, 11.1, 16.07], [-3.99, 9.8, 16.12], [1.33, 5.21, 17.09], [-1.33, 9.67, 17.14], [-1.33, 14.26, 18.1], [-1.33, 15.55, 18.15], [-0.21, 16.2, 18.15], [2.87, 7.28, 18.15], [0.21, 1.63, 19.21], [-2.87, 10.55, 19.21], [1.33, 2.28, 19.21], [1.33, 3.57, 19.28], [1.32, 8.17, 20.19], [-1.32, 12.62, 20.2], [3.98, 8.01, 21.3], [3.98, 6.72, 21.26], [-0.22, 15.0, 21.25], [2.87, 6.08, 21.18], [-3.95, 11.06, 22.37], [0.26, 2.8, 22.32], [-2.83, 11.7, 22.37], [-3.96, 9.78, 22.46], [1.42, 5.12, 23.3], [-1.27, 9.7, 23.49], [-1.42, 14.8, 23.93], [3.66, 6.51, 25.02], [0.71, 16.53, 25.58], [2.98, 7.7, 24.86], [0.22, 10.5, 6.82], [2.45, 10.5, 6.84], [1.33, 11.16, 6.8], [1.34, 12.44, 6.81], [-4.0, 8.27, 7.77], [-1.33, 3.58, 7.67], [-1.33, 8.02, 8.65], [-1.33, 6.72, 8.66], [-0.22, 6.09, 8.64], [-2.45, 6.09, 8.63], [0.22, 11.74, 9.85], [2.45, 11.74, 9.86], [1.33, 11.1, 9.85], [1.33, 9.81, 9.9], [1.33, 14.12, 10.78], [3.99, 9.66, 10.88], [-1.33, 5.34, 11.83], [-1.33, 6.64, 11.88], [-0.21, 7.28, 11.88], [-2.45, 7.28, 11.88], [1.33, 11.2, 12.94], [0.21, 10.55, 12.94], [2.45, 10.55, 12.94], [1.33, 12.49, 12.99], [-3.99, 8.17, 13.95], [-1.33, 3.71, 14.0], [-1.33, 8.04, 14.97], [-1.33, 6.74, 15.01], [-0.21, 6.09, 15.02], [-2.45, 6.09, 15.02], [0.21, 11.74, 16.07], [2.45, 11.74, 16.07], [1.33, 11.1, 16.07], [1.33, 9.8, 16.12], [1.33, 14.13, 17.09], [3.99, 9.67, 17.14], [-1.33, 5.34, 18.1], [-1.33, 6.64, 18.15], [-0.21, 7.28, 18.15], [-2.45, 7.28, 18.15], [0.21, 10.55, 19.21], [2.45, 10.55, 19.21], [1.33, 11.2, 19.21], [1.33, 12.49, 19.28], [-3.98, 8.17, 20.19], [-1.34, 3.74, 20.24], [-1.34, 8.03, 21.37], [-1.35, 6.74, 21.43], [-0.23, 6.09, 21.41], [-2.46, 6.1, 21.44], [1.34, 11.12, 22.41], [0.21, 11.75, 22.41], [2.44, 11.79, 22.42], [1.35, 9.84, 22.43], [1.18, 14.13, 23.43], [4.01, 9.71, 23.33], [-0.95, 5.3, 24.6], [-1.15, 6.6, 24.84], [-0.14, 7.44, 24.62], [-2.38, 7.06, 24.57], [-2.83, 12.94, 36.4], [2.06, 5.65, 35.3], [-2.89, 12.99, 33.75], [2.01, 5.68, 32.41], [2.43, 4.08, 31.02], [2.04, 5.69, 29.57], [-2.88, 12.98, 28.27], [2.09, 5.59, 26.85], [-0.78, 10.88, 36.4], [-1.22, 12.51, 35.3], [-0.84, 10.93, 33.75], [-1.27, 12.54, 32.41], [-0.85, 10.92, 31.02], [-1.23, 12.55, 29.59], [-0.8, 10.93, 28.28], [-1.21, 12.48, 26.82], [1.26, 8.82, 36.4], [0.83, 10.45, 35.3], [1.2, 8.87, 33.75], [0.78, 10.48, 32.41], [1.21, 8.87, 31.01], [0.82, 10.46, 29.58], [1.21, 8.82, 28.2], [0.82, 10.52, 26.82], [-3.65, 10.19, 36.4], [1.24, 2.9, 35.3], [-3.71, 10.24, 33.75], [1.19, 2.94, 32.41], [-3.71, 10.25, 31.02], [1.19, 2.95, 29.58], [-3.73, 10.25, 28.26], [1.25, 2.96, 26.82], [-1.6, 8.14, 36.4], [-2.04, 9.76, 35.3], [-1.66, 8.18, 33.75], [-2.09, 9.8, 32.41], [-1.66, 8.19, 31.01], [-2.06, 9.77, 29.54], [-1.62, 8.13, 28.17], [-2.04, 9.89, 26.86], [0.45, 6.08, 36.4], [0.01, 7.7, 35.3], [0.39, 6.13, 33.75], [-0.04, 7.74, 32.41], [0.39, 6.13, 31.02], [-0.01, 7.72, 29.58], [0.38, 6.11, 28.17], [-0.04, 7.71, 26.72], [0.85, 16.37, 36.4], [-4.9, 9.08, 35.3], [0.79, 16.42, 33.75], [-4.95, 9.11, 32.41], [0.8, 16.43, 31.02], [-4.93, 9.1, 29.58], [-4.46, 7.49, 28.24], [-4.93, 9.18, 26.82], [-2.42, 5.39, 36.4], [-2.85, 7.02, 35.3], [-2.48, 5.44, 33.75], [-2.9, 7.05, 32.41], [-2.48, 5.44, 31.01], [-2.85, 7.05, 29.56], [-2.42, 5.49, 28.14], [-2.89, 7.1, 26.61], [-0.37, 3.33, 36.4], [-0.81, 4.96, 35.3], [-0.43, 3.38, 33.75], [-0.86, 5.0, 32.41], [-0.44, 3.39, 31.01], [-0.84, 5.01, 29.58], [-0.43, 3.44, 28.22], [-0.84, 4.98, 26.68], [0.04, 13.62, 36.4], [-0.4, 15.25, 35.3], [-0.02, 13.67, 33.75], [-0.45, 15.29, 32.41], [-0.01, 13.68, 31.02], [-0.41, 15.29, 29.59], [-0.02, 13.69, 28.24], [-0.45, 15.28, 26.75], [2.08, 11.57, 36.4], [1.65, 13.19, 35.3], [2.02, 11.61, 33.75], [1.6, 13.23, 32.41], [2.03, 11.63, 31.02], [1.65, 13.25, 29.55], [2.05, 11.6, 28.28], [1.58, 13.17, 26.85], [4.13, 9.51, 36.4], [3.7, 11.14, 35.3], [4.07, 9.56, 33.75], [3.65, 11.17, 32.41], [4.07, 9.56, 31.02], [3.69, 11.18, 29.57], [4.07, 9.54, 28.23], [3.66, 11.15, 26.82], [3.31, 6.76, 36.4], [2.88, 8.39, 35.3], [3.25, 6.81, 33.75], [2.83, 8.43, 32.41], [3.25, 6.81, 31.02], [2.85, 8.4, 29.55], [3.29, 6.8, 28.23], [2.78, 8.58, 26.7]], "relaxed_positions_A": [[0.22, 1.58, 6.82], [-2.88, 10.5, 6.84], [1.33, 2.24, 6.8], [1.34, 3.52, 6.81], [1.33, 8.27, 7.77], [-1.33, 12.5, 7.67], [3.99, 8.02, 8.65], [3.99, 6.72, 8.66], [-0.22, 15.01, 8.64], [2.87, 6.09, 8.63], [0.22, 2.82, 9.85], [-2.87, 11.74, 9.86], [-3.99, 11.1, 9.85], [-3.99, 9.81, 9.9], [1.33, 5.2, 10.78], [-1.33, 9.66, 10.88], [-1.33, 14.26, 11.83], [-1.33, 15.55, 11.88], [-0.21, 16.2, 11.88], [2.87, 7.28, 11.88], [1.33, 2.28, 12.94], [0.21, 1.63, 12.94], [-2.87, 10.55, 12.94], [1.33, 3.58, 12.99], [1.33, 8.17, 13.95], [-1.33, 12.63, 14.0], [3.99, 8.04, 14.97], [3.99, 6.74, 15.01], [-0.21, 15.01, 15.02], [2.87, 6.09, 15.02], [0.21, 2.82, 16.07], [-2.87, 11.74, 16.07], [-3.99, 11.1, 16.07], [-3.99, 9.8, 16.12], [1.33, 5.21, 17.09], [-1.33, 9.67, 17.14], [-1.33, 14.26, 18.1], [-1.33, 15.55, 18.15], [-0.21, 16.2, 18.15], [2.87, 7.28, 18.15], [0.21, 1.63, 19.21], [-2.87, 10.55, 19.21], [1.33, 2.28, 19.21], [1.33, 3.57, 19.26], [1.32, 8.17, 20.23], [-1.33, 12.62, 20.26], [4.0, 8.02, 21.31], [4.0, 6.73, 21.25], [-0.2, 15.01, 21.22], [2.88, 6.1, 21.14], [-3.98, 11.11, 22.36], [0.24, 2.86, 22.32], [-2.85, 11.72, 22.35], [-4.02, 9.82, 22.43], [1.42, 5.2, 23.33], [-1.36, 9.67, 23.49], [-1.36, 14.72, 23.8], [3.82, 6.5, 24.85], [0.71, 16.57, 25.54], [3.14, 7.66, 24.68], [0.22, 10.5, 6.82], [2.45, 10.5, 6.84], [1.33, 11.16, 6.8], [1.34, 12.44, 6.81], [-4.0, 8.27, 7.77], [-1.33, 3.58, 7.67], [-1.33, 8.02, 8.65], [-1.33, 6.72, 8.66], [-0.22, 6.09, 8.64], [-2.45, 6.09, 8.63], [0.22, 11.74, 9.85], [2.45, 11.74, 9.86], [1.33, 11.1, 9.85], [1.33, 9.81, 9.9], [1.33, 14.12, 10.78], [3.99, 9.66, 10.88], [-1.33, 5.34, 11.83], [-1.33, 6.64, 11.88], [-0.21, 7.28, 11.88], [-2.45, 7.28, 11.88], [1.33, 11.2, 12.94], [0.21, 10.55, 12.94], [2.45, 10.55, 12.94], [1.33, 12.49, 12.99], [-3.99, 8.17, 13.95], [-1.33, 3.71, 14.0], [-1.33, 8.04, 14.97], [-1.33, 6.74, 15.01], [-0.21, 6.09, 15.02], [-2.45, 6.09, 15.02], [0.21, 11.74, 16.07], [2.45, 11.74, 16.07], [1.33, 11.1, 16.07], [1.33, 9.8, 16.12], [1.33, 14.13, 17.09], [3.99, 9.67, 17.14], [-1.33, 5.34, 18.1], [-1.33, 6.64, 18.15], [-0.21, 7.28, 18.15], [-2.45, 7.28, 18.15], [0.21, 10.55, 19.21], [2.45, 10.55, 19.21], [1.33, 11.2, 19.21], [1.33, 12.49, 19.26], [-3.99, 8.17, 20.24], [-1.34, 3.73, 20.27], [-1.35, 8.03, 21.32], [-1.34, 6.74, 21.37], [-0.22, 6.11, 21.35], [-2.46, 6.09, 21.38], [1.28, 11.09, 22.36], [0.16, 11.71, 22.37], [2.38, 11.76, 22.32], [1.31, 9.8, 22.42], [1.25, 14.05, 23.39], [3.97, 9.79, 23.36], [-0.97, 5.25, 24.53], [-1.17, 6.55, 24.82], [-0.16, 7.4, 24.54], [-2.41, 7.01, 24.53], [-2.79, 12.89, 36.32], [2.1, 5.6, 35.23], [-2.85, 12.94, 33.67], [2.05, 5.63, 32.34], [2.46, 4.04, 30.94], [2.03, 5.64, 29.45], [-2.81, 12.85, 28.17], [2.04, 5.59, 26.89], [-0.74, 10.83, 36.32], [-1.18, 12.46, 35.23], [-0.8, 10.88, 33.67], [-1.23, 12.49, 32.34], [-0.81, 10.85, 30.94], [-1.19, 12.47, 29.53], [-0.7, 10.89, 28.16], [-1.25, 12.43, 26.77], [1.3, 8.77, 36.32], [0.87, 10.4, 35.23], [1.24, 8.82, 33.67], [0.82, 10.44, 32.34], [1.26, 8.81, 30.91], [0.85, 10.4, 29.51], [1.23, 8.75, 28.1], [0.87, 10.46, 26.76], [-3.61, 10.14, 36.32], [1.28, 2.85, 35.23], [-3.67, 10.19, 33.67], [1.23, 2.89, 32.34], [-3.66, 10.18, 30.95], [1.21, 2.89, 29.52], [-3.77, 10.18, 28.16], [1.22, 2.88, 26.75], [-1.56, 8.09, 36.32], [-2.0, 9.71, 35.23], [-1.62, 8.14, 33.67], [-2.05, 9.75, 32.34], [-1.62, 8.16, 30.93], [-2.07, 9.75, 29.43], [-1.59, 8.06, 28.05], [-2.04, 9.84, 26.87], [0.49, 6.03, 36.32], [0.05, 7.66, 35.23], [0.43, 6.08, 33.67], [0.0, 7.69, 32.34], [0.44, 6.07, 30.94], [-0.0, 7.66, 29.5], [0.3, 6.08, 28.07], [-0.03, 7.67, 26.61], [0.9, 16.32, 36.32], [-4.86, 9.03, 35.23], [0.84, 16.37, 33.67], [-4.91, 9.06, 32.34], [0.85, 16.38, 30.95], [-4.95, 9.04, 29.51], [-4.42, 7.41, 28.2], [-4.96, 9.17, 26.75], [-2.38, 5.34, 36.32], [-2.81, 6.97, 35.23], [-2.44, 5.39, 33.67], [-2.86, 7.01, 32.34], [-2.46, 5.37, 30.93], [-2.8, 6.96, 29.49], [-2.39, 5.44, 27.99], [-2.89, 7.06, 26.54], [-0.33, 3.28, 36.32], [-0.77, 4.91, 35.23], [-0.39, 3.33, 33.67], [-0.82, 4.95, 32.34], [-0.39, 3.32, 30.92], [-0.85, 4.95, 29.5], [-0.42, 3.39, 28.12], [-0.85, 4.92, 26.58], [0.08, 13.58, 36.32], [-0.36, 15.2, 35.23], [0.02, 13.62, 33.67], [-0.41, 15.24, 32.34], [0.04, 13.61, 30.95], [-0.37, 15.24, 29.54], [-0.05, 13.67, 28.14], [-0.47, 15.27, 26.66], [2.12, 11.52, 36.32], [1.69, 13.14, 35.23], [2.06, 11.57, 33.67], [1.64, 13.18, 32.34], [2.07, 11.58, 30.95], [1.62, 13.21, 29.46], [2.09, 11.53, 28.18], [1.56, 13.12, 26.81], [4.17, 9.46, 36.32], [3.74, 11.09, 35.23], [4.11, 9.51, 33.67], [3.69, 11.12, 32.34], [4.1, 9.5, 30.92], [3.71, 11.11, 29.49], [4.06, 9.47, 28.08], [3.66, 11.11, 26.76], [3.35, 6.71, 36.32], [2.92, 8.34, 35.23], [3.29, 6.76, 33.67], [2.87, 8.38, 32.34], [3.27, 6.74, 30.95], [2.89, 8.34, 29.51], [3.35, 6.8, 28.15], [2.78, 8.37, 26.66]], "largest_force_eV_per_A": 0.177}, "notes_on_the_results": {"warnings": ["The joined cell has rearranged, moving an atom of O in BaCO₃ by 1.5 Å, and another search could end elsewhere.", "The crystals have begun to react or mix, and the values include that. These atoms have lost at least half of their shortest bonds to their own crystal, and are bonded to the other: 1 O of BaCO₃ (from C to W)."]}, "run_times": ["structure search with the learned potential PET-MAD and D3 (224 atoms): 615 s on 16 vCPUs (AMD EPYC).", "r²SCAN+rVV10 potentials and edges of a bulk crystal in our DFT code (20 atoms): 6 s on 16 vCPUs (AMD EPYC).", "HSE06 band edges of a bulk crystal in our DFT code (20 atoms): 8 s on 16 vCPUs (AMD EPYC).", "r²SCAN+rVV10 relaxation of a slab in our DFT code, 5 runs (104 to 224 atoms): 99 to 1,568 s each on 16 vCPUs (AMD EPYC).", "r²SCAN+rVV10 single point of a slab in our DFT code, 2 runs (224 atoms): 289 to 685 s each on 60 vCPUs (AMD EPYC).", "r²SCAN+rVV10 single point of a slab in our DFT code, 3 runs (104 to 120 atoms): 94 to 160 s each on 16 vCPUs (AMD EPYC)."]}